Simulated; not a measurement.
{"reaction": "GeH3NH2 + NH3 → GeH2(NH2)2 + H2", "what": "Protolysis in the gas: the NH2 of NH3 takes the place of H on Ge, and that leaves with its H.", "about": "One reaction of two uncharged molecules in the gas. The first is a precursor for atomic layer or chemical vapour deposition, a fragment of one or the product of its earlier exchanges, and the other a co-reactant, etchant, by-product or radical that it may meet. Such reactions run where doses overlap, and are only analogues of those on a surface. The reaction was listed by rule, so the same pair may react faster in another way, and its molecules may never have been made. Each is taken as a monomer, though some, such as BH3 and many of Al's, dimerise. Formulas show which atoms are joined, and no multiple bonds.", "method": {"program": "PySCF 2.15.1, in Gaussian basis sets with density fitting. Elements beyond Kr have scalar-relativistic core potentials, and lighter ones no relativity.", "search": "The learned potential OrbMol-v2 searched each molecule's shapes, conformers and spins. It sought the path from random guesses with the bonds half made, and by drawing the free molecules together, and followed each saddle down on both sides. Isomers of one complex are taken to interconvert freely.", "structures": "The lowest few forms of each molecule and the lowest path's saddles were relaxed in ωB97X-D3(BJ), in def2-TZVP with def2-SVP on C and H. So were that path's intermediates, and the reactants' complex and the deepest one where the potential binds them by over 34 kJ/mol, in one whole spin. That functional also gave the harmonic vibrations (by finite differences), the dipoles, the Mayer bond orders and the Hirshfeld charges, whose free atoms are spherical, spin-restricted Hartree–Fock ones.", "energies": "Single points on those structures in def2-TZVPD, with no counterpoise correction. ωB97M-V is the main method, and each molecule has the spin that is lowest in it. Open shells are unrestricted, and so is a singlet saddle, pair's complex or molecule with a partly filled d shell, where ωB97X-D3(BJ) finds that lower. Those states were tested for stability only in that functional, from which the others start. The d⁰ molecules of Cr, Ru and Os were tested too, unless a doubt says otherwise, but are taken as open shells only where all four functionals prefer that by 8 kJ/mol or more, since exact exchange favours it. Other singlet molecules are restricted and untested. r²SCAN has no exact exchange, and usually puts barriers too low. Spin–orbit coupling is left out, but for the levels of free O, OH and halogen atoms, which are from separate first-order PBE0 runs in our DFT code.", "CCSD(T)": "On restricted Hartree–Fock orbitals with a frozen core, in def2-TZVPP, plus MP2's change on going to def2-QZVPP. It isn't extrapolated to a complete basis. Transition metals' outer s and p shells, and the d shells of Ga to Br and In to I, are correlated in these valence bases with no counterpoise correction, which overbinds their saddles and complexes (by up to 26 kJ/mol, or 39%, in a few tests in MP2).", "thermal_terms": "Ideal gases at 1 bar, of rigid rotors with unscaled harmonic vibrations, each in one conformer. The entropy of modes under about 100 cm⁻¹ is damped by Grimme's formula. All the methods share these terms.", "rates": "Transition-state theory from the free reactants over each saddle, with Eckart's tunnelling. That is in series with their meeting, as hard spheres 5 Å across, and with the products' parting, by detailed balance with such a meeting (or for a single product, with its falling apart at kT/h). They're forward rates, in the limit of high pressure, with any complex in a steady state. An error of 10 kJ/mol changes one eightfold at 300 °C. The shared entropies' error can be tenfold too, and isn't in the spread."}, "known_errors": ["Against measurements on small molecules, ωB97M-V missed three of our five marks. Its reaction enthalpies are off by 7 kJ/mol on average (8%) in 27 cases with no transition metal, which passed, and by 20 (24%) in 14 with one, which missed. Its 16 rates of abstraction are off threefold on average, which passed. Its 12 other rates are off twentyfold, and their changes between like cases by 106%, which missed. The worst are its only two of transition metals: Ti(NMe2)4 with NH3 is ten million times too slow, for no known reason, and Fe(CO)4 with H2, which changes spin, 20,000 times too fast. Its 20 activation energies are off by 7 kJ/mol (42%), which missed. In that order CCSD(T), which lacks that Ti case, is off by 6%, 16%, elevenfold, eightfold and 21%. Four more cases have no calculated rate. Nearly all the rates are of silanes and germanes, and none is of Mo, W, Ru, Rh or Ir, nor of an exchange between centres, a silylation, an addition to an oxo or a transfer of O.", "In 47 random cases with a rate, most of them small, a separate search from other random starts gave one over ten times higher in 1 (2%), by 300,000 times, and over ten times lower in 2.", "DFT refines only the potential's lowest saddle for a stage, unless that fails. "], "molecules": {"GeH3NH2": {"spin": "singlet", "reacting_bonds": ["Ge–H 1.54 Å, order 0.96"], "charges_e": ["Ge +0.33"], "dipole_D": 1.13, "symmetry_number": 1}, "NH3": {"spin": "singlet", "reacting_bonds": ["H–N 1.01 Å, order 1.00"], "dipole_D": 1.7, "symmetry_number": 3}, "GeH2(NH2)2": {"spin": "singlet", "reacting_bonds": ["Ge–N 1.83 Å, order 1.08"], "charges_e": ["Ge +0.40"], "dipole_D": 0.62, "symmetry_number": 2}, "H2": {"spin": "singlet", "reacting_bonds": ["H–H 0.76 Å, order 1.00"], "dipole_D": 0.0, "symmetry_number": 2}}, "reaction_enthalpy_at_298_K_kJ_mol": {"ωB97M-V": -3.6, "PW6B95-D3(BJ)": -2.7, "PBE0-D3(BJ)": -0.3, "r²SCAN-D4": -6.6, "CCSD(T)": -6.1, "range": "6.3 kJ/mol, of values near zero", "signs": "too near zero to tell"}, "of_which_zero_point_kJ_mol": -14.6, "reaction_entropy_at_298_K_J_mol_K": -29.6, "ωB97M-V_reaction_free_energy_at_1_bar_kJ_mol": {"100 °C": 7.3, "200 °C": 9.6, "300 °C": 11.5, "400 °C": 13.2}, "paths": [{"whole_spin": "singlet", "tries": 216, "path": "The lowest found. A lower one may exist.", "stages": [{"saddle_between": "the reactants' complex and the products' complex, by descents in DFT", "imaginary_mode_cm-1": "1320i", "enthalpy_over_the_free_reactants_at_298_K_kJ_mol": {"ωB97M-V": 177.4, "PW6B95-D3(BJ)": 177.0, "PBE0-D3(BJ)": 164.4, "r²SCAN-D4": 162.0, "CCSD(T)": 184.9, "range": "22.9 kJ/mol, 13% of their mean size", "signs": "agree"}, "of_which_zero_point_kJ_mol": -3.5, "entropy_at_298_K_J_mol_K": -151.6, "parting": ["Ge–H 2.05 Å, order 0.43", "H–N 1.18 Å, order 0.54"], "forming": ["Ge–N 1.99 Å, order 0.64", "H–H 1.20 Å, order 0.47"], "other_bonds_between_the_two": ["Ge–H 2.09 Å, order 0.12"], "charge_on_the_first_reactants_atoms_e": -0.15, "structure_Å": "N 0.00 0.00 0.00; H -0.83 0.09 -0.56; H 0.49 -0.86 -0.17; Ge 1.04 1.49 0.17; H 2.16 1.96 -0.76; H -0.06 2.60 0.09; H 2.43 0.13 0.83; N 1.54 1.77 2.07; H 2.23 0.86 1.77; H 0.80 1.53 2.72; H 1.96 2.66 2.34"}]}], "rates": {"°C": [100, 200, 300, 400], "log10_rate_constant_cm3_per_molecule_and_s": {"ωB97M-V": [-38.5, -33.4, -29.9, -27.4], "PW6B95-D3(BJ)": [-38.5, -33.3, -29.9, -27.4], "PBE0-D3(BJ)": [-36.7, -31.9, -28.7, -26.4], "r²SCAN-D4": [-36.4, -31.7, -28.5, -26.2], "CCSD(T)": [-39.6, -34.2, -30.6, -28.0], "range": [3.2, 2.5, 2.1, 1.8]}, "ωB97M-V_log10_chance_per_collision": [-29.3, -24.2, -20.8, -18.3], "ωB97M-V_limited_at_300_°C_by": "a saddle", "ωB97M-V_tunnelling_factor_at_the_highest_saddle": [4.1, 2.2, 1.7, 1.4]}, "run_times": ["search over shapes, conformers and spins, with the learned potential OrbMol-v2, 4 runs (2 to 9 atoms): 12 to 20 s each on 4 vCPUs (AMD EPYC, Intel Xeon).", "ωB97X-D3(BJ) relaxations and vibrations, and single points in four functionals, in PySCF, 4 runs (2 to 9 atoms): 8 to 386 s each on 4 vCPUs (AMD EPYC, Intel Xeon).", "search for a reaction's path, with the learned potential OrbMol-v2, 2 runs (11 atoms): 133 to 463 s each on 16 vCPUs (AMD EPYC, Intel Xeon).", "ωB97X-D3(BJ) saddle search and vibrations, and single points in four functionals, in PySCF (11 atoms): 1,063 s on 4 vCPUs (Intel Xeon).", "CCSD(T) in a triple-zeta basis, and MP2 in that and a quadruple-zeta one, in PySCF, 2 runs (9 to 11 atoms): 240 to 243 s each on 8 vCPUs (AMD EPYC).", "CCSD(T) in a triple-zeta basis, and MP2 in that and a quadruple-zeta one, in PySCF, 3 runs (2 to 7 atoms): 4 to 98 s each on 4 vCPUs (AMD EPYC, Intel Xeon)."]}